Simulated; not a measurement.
{"formula": "Ra4PbSe5", "space_group": "I4", "property": "Bader charges", "method": {"name": "r²SCAN+rVV10, with Bader's analysis of the density", "program": "our DFT code", "known_error": "In our tests on over 100 crystals, our DFT code's and VASP's mean charges of an element differed by 0.01 e in the median, and by about 0.3 e at most, in perchlorates, where our DFT code's match a calculation with all the electrons."}, "notes": ["Sites are numbered by element in the order of the structure's list, and are given only where an element's atoms differ by 0.05 e or more.", "A Bader charge is not an oxidation state: in a salt it's usually smaller, and in an alloy it also counts how the atoms share the space.", "Our own script averages the atoms' charges, and gives any maximum of the density on a bond between two like atoms of a non-metal or metalloid to those atoms.", "The values leave out spin–orbit coupling.", "The remaining notes are on the crystal's structure and ground state.", "Nearly all the compounds of Ra from which the hull is built are copies of like elements' compounds, so a missing competing phase is likelier than usual.", "The gap in r²SCAN+rVV10 is typically 20 to 30% too narrow, by our tests.", "With spin–orbit coupling a gap in r²SCAN+rVV10 is usually too narrow, so it needn't be nearer the real one than the gap without."], "values": {"mean_charges_e": {"Ra": 1.47, "Pb": 0.91, "Se": -1.36}, "charges_of_unlike_sites_e": {"Se1": -1.25, "Se2": -1.38}, "mean_basin_volumes_Å3": {"Ra": 33.0, "Pb": 30.2, "Se": 42.8}}, "structure": {"cell": {"a": 10.551, "c": 6.753}, "sites": [["Ra", "8c", 0.0993, 0.2985, 0], ["Pb", "2a", 0, 0, 0.4731], ["Se", "2a", 0, 0, 0.0519], ["Se", "8c", 0.0959, 0.2898, 0.4994]], "relaxed_in": "r²SCAN+rVV10", "starting_structure": "a guess, made by putting other elements into another crystal's structure, with its cell estimated from like compounds, by learned potentials and a fit to DFT's volumes"}, "ground_state": {"method": "r²SCAN+rVV10", "program": "our DFT code", "energy_above_hull_meV_per_atom": 17, "magnetic_order": "none"}, "run_times": {"this_property": ["Our DFT code, r²SCAN+rVV10 single point with Bader charges (10 atoms, 96 k-points): 2.1 min on 4 vCPUs (Intel Xeon)."]}}